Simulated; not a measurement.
{"formula": "SrPdF6", "space_group": "R-3", "property": "Bader charges", "method": {"name": "r²SCAN, with Bader's analysis of the density", "program": "our DFT code", "known_error": "In our tests on over 100 crystals, our DFT code's and VASP's mean charges of an element differed by 0.01 e in the median, and by about 0.3 e at most, in perchlorates, where our DFT code's match a calculation with all the electrons."}, "notes": ["A Bader charge is not an oxidation state: in a salt it's usually smaller, and in an alloy it also counts how the atoms share the space.", "Our own script averages the atoms' charges, and gives any maximum of the density on a bond between two like atoms of a non-metal or metalloid to those atoms.", "The remaining notes are on the crystal's structure and ground state.", "In our tests on compounds of Rh, Ir, Pd, Pt or Au with oxygen or a halogen, the gap in r²SCAN was typically 30 to 50% narrower than HSE06's, which may itself be too wide."], "values": {"mean_charges_e": {"Sr": 1.78, "Pd": 1.89, "F": -0.61}, "mean_basin_volumes_Å3": {"Sr": 16.4, "Pd": 10.2, "F": 12.4}}, "structure": {"cell": {"a": 7.133, "c": 6.892}, "sites": [["Sr", "3a", 0, 0, 0], ["Pd", "3b", 0, 0, 0.5], ["F", "18f", 0.068, 0.2345, 0.6745]], "relaxed_in": "r²SCAN", "starting_structure": "a guess, made by putting other elements into another crystal's structure, and relaxing or resizing it with learned potentials"}, "ground_state": {"method": "r²SCAN", "program": "our DFT code", "energy_above_hull_meV_per_atom": 0, "magnetic_order": "none"}, "run_times": {"this_property": ["Our DFT code, r²SCAN single point with Bader charges (8 atoms, 432 k-points): 9 s on 4 vCPUs (AMD EPYC)."]}}